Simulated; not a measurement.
{"formula": "Sc2InSi", "space_group": "Amm2", "property": "orbital make-up of the electronic states", "method": {"name": "r²SCAN, with Löwdin's projections of the states", "program": "our DFT code", "known_error": "In our tests on 61 crystals, our DFT code and VASP agreed within 0.05 eV on a centre and 1 point on a share nine times in ten, but another choice of orbitals often changes a share by 10 to 60% of itself, and typically moves a centre by 0.1 eV, or by 0.3 for an early metal's d and 0.7 for a metal's p."}, "notes": ["Our DFT code projects the states on free atoms' orbitals, made orthogonal by Löwdin's method, and our own script averages over energy, so counts and shares are approximate.", "A shell's centre is the mean energy of the middle 80% of its filled states, over all its element's atoms, and its marks are the means around their 10% and 90% points. Its count includes its share of the bonds, so a formally empty shell has one too.", "Energies are from the Fermi level, and states are counted down to −17 eV. A shell may have gaps between its marks, so its centre is a mean and needn't be a level. Weight in a distant band can pull a mark far out, and the centre too.", "Densities of states are of both spins, and are converged to about 5%, except beside narrow peaks and in dips. Those at the Fermi level are averaged over about 0.1 eV, so beside a steep edge they take in its tail.", "The rest of the states lies in shells that aren't named, such as most elements' outer s, or in no orbital, as between the atoms. Most metals' empty p shells aren't projected on, so their neighbours' counts and shares take in part of that weight.", "The d shell of Sc is wide enough to take in part of the neighbours' states, so its weight in the filled states and at the Fermi level can be too high.", "These states are calculated without spin–orbit coupling, which would split In 5p."], "values": {"filled_shells": {"Sc 3d": {"electrons_per_atom": 1.8, "centre_eV": -1.5, "lower_mark_eV": -5.1, "upper_mark_eV": -0.2}, "In 5s": {"electrons_per_atom": 1.2, "centre_eV": -6.05, "lower_mark_eV": -9.1, "upper_mark_eV": -2.5}, "In 5p": {"electrons_per_atom": 2.5, "centre_eV": -2.59, "lower_mark_eV": -7.2, "upper_mark_eV": -0.7}, "Si 3p": {"electrons_per_atom": 3.2, "centre_eV": -2.57, "lower_mark_eV": -5.5, "upper_mark_eV": -1.1}}, "states_at_the_fermi_level_per_eV_per_atom": 0.66, "mean_states_per_eV_per_atom_in_ranges_from_the_fermi_level": {"−1.5 to 0 eV": 0.61, "−0.3 to 0 eV": 0.76, "0 to 0.3 eV": 0.59, "0 to 1.5 eV": 0.59}, "shares_at_the_fermi_level_percent": {"Sc 3d": 76, "In 5p": 12, "Si 3p": 7, "the rest": 6}, "states_at_the_fermi_level_per_eV_per_atom_of_its_element": {"Sc 3d": 1.0, "In 5s": 0.011, "In 5p": 0.31, "Si 3p": 0.17}}, "structure": {"cell": {"a": 3.925, "b": 4.151, "c": 10.41}, "sites": [["Sc", "2a", 0, 0, 0], ["Sc", "2b", 0.5, 0, 0.2765], ["In", "2a", 0, 0, 0.7188], ["Si", "2b", 0.5, 0, 0.5448]], "relaxed_in": "r²SCAN", "starting_structure": "a guess, made by putting other elements into a known structure and scaling its cell"}, "ground_state": {"method": "r²SCAN", "program": "our DFT code", "energy_above_hull_meV_per_atom": 131, "magnetic_order": "none"}, "notes_on_the_results": {"notes": ["Within 1.5 eV of the Fermi level the density of states, per eV and atom and averaged over about 0.1 eV, is highest (0.97) at −1.45 eV. It stays above half of that from −2.68 to −1.07 eV, which reaches beyond those 1.5 eV. Within 1.5 eV of the Fermi level it is lowest (0.31) at −0.85 eV."]}, "run_times": {"this_property": ["Our DFT code, r²SCAN single point with density of states (4 atoms, 9×9×9 k-mesh, 17×17×17 k-mesh for the density of states): 14 s on 16 vCPUs (AMD EPYC)."]}}